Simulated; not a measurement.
{"material": "I4/mmm MoSi₂(001) on Fm-3m SrSe(100)", "family": "metals on semiconductors and insulators", "design": {"substrate": "SrSe", "film": "MoSi2", "fit": 1}, "method": "One abrupt interface between two stoichiometric slabs in vacuum, at 0 K, with the film strained to the substrate. Indices are on the axes of each space group's standard setting. Each crystal was relaxed beforehand in r²SCAN+rVV10 in VASP. The learned potential PET-MAD ranked its faces and endings, and with D3 chose the arrangement, and but for magnetic metals and some other magnets set the film's thinning and inner displacements and each slab's far face, which DFT holds as they are. r²SCAN+rVV10 in our DFT code (PAW, 480 eV, dipole correction) relaxed up to 6 Å on each side of the interface, and the same atoms of each slab alone, for up to three pairs of endings. The values are those of the pair with the highest work of separation less the cost of its two cuts, which is the potential's less what the bare slabs gain in DFT. Band edges are those of the unstrained bulk crystals in HSE06, plus any spin–orbit shift from r²SCAN in VASP, lined up by the atoms' potentials in each slab's middle, and followed to the interface along any field there.", "check_against_measurements": {"summary": "The barriers were compared with published measurements on 249 pairs, whatever face was measured and with a pair's two barriers related by its measured gap, and were 0.45 eV off for electrons and 0.53 for holes (root mean square), with the largest misses on wide gaps. Their differences between two substrates under one metal beat predicting none, though for electrons only narrowly without the gaps of over 5 eV, but those between two metals on one substrate didn't: they were 0.44 eV off against 0.38, though 70% of those measured at 0.2 eV or more had the right sign. The works were compared with those of 62 pairs, mostly from liquid drops on ceramics or glass and then raised by 28% (the median by which the solid metals' calculated surface energies exceed their liquids' measured surface tensions), and were 0.76 J/m² too high on average, most of all on nitrides, SiC and diamond, and their differences were worse than predicting none (1.04 against 0.54 J/m²). The dipole is unchecked. Where two metals' barriers were calculated to differ by 0.65 eV or more, the measured difference was typically a third of that, so a ranking of metals is the calculation's, and may not hold in real contacts. The 25 electron barriers that were calculated at 0.6 eV or less, with 1.5 eV or more for holes, were 0.5 eV too low on average. About a fifth of the library was added after this comparison: most of its magnets, ordered alloys and semimetals, every crystal of over 24 atoms, and those with Pr, Nd or a noble gas. Eleven electron barriers with those metals, seven of them Cr's, were then 0.77 eV off, or 0.43 without Cr on BN, which was 2.2 eV too low. Three more were stopped unfinished.", "properties": {"electron barrier": {"bar": "missed, with an error in a change of substrate of 0.63 eV, against a bar of 0.40 and 1.31 for predicting no change", "least_change_taken_as_resolved": "0.65 eV"}, "hole barrier": {"bar": "missed, with an error in a change of substrate of 0.80 eV, against a bar of 0.40 and 1.71 for predicting no change", "least_change_taken_as_resolved": "0.8 eV"}}, "failed": {"a barrier's change between two metals on one substrate": "an error of 0.44 eV, against a bar of 0.40 and 0.38 for predicting no change", "work of separation": "an error in a change of 1.04 J/m², against a bar of 0.45 and 0.54 for predicting no change"}}, "known_limit": "Against measurements of liquid metals on crystals with a gap, this method's works of separation did worse than predicting no change. They are those of ideal, clean faces, and can be many times the measured ones, above all on diamond, SiC and nitrides. Our DFT code often warns that a k-mesh, which is shifted off Γ, lacks the crystal's symmetry. For 107 bulk crystals with that warning, the HSE06 gaps were within 0.1 eV of VASP's. Its effect on the slabs is untested.", "warnings": ["Nothing tests how far the two crystals would react in time, or whether this interface could be grown. Other faces, endings or oxygen contents can give very different values."], "substrate": {"formula": "SrSe", "space_group": "Fm-3m", "lattice_lengths_A": [6.251, 6.251, 6.251], "face": "(100)", "cells_in_the_ending": 1, "outer_planes_before_relaxing": "SrSe, SrSe at 3.1 Å", "on_the_relaxed_bare_face": "each element's outermost atom lies at a depth of 0.0 Å for Se and 0.1 Å for Sr", "hse06_gap_eV": 2.94, "r2scan_rvv10_gap_without_spin_orbit_coupling_eV": 2.6, "spin_orbit_coupling_included": true, "bare_ionisation_energy_eV": 4.91, "bare_electron_affinity_eV": 1.97}, "film": {"formula": "MoSi2", "space_group": "I4/mmm", "lattice_lengths_A": [3.198, 3.198, 7.817], "face": "(001)", "cells_in_the_ending": 1, "outer_planes_before_relaxing": "Si, Mo at 1.3 Å, Si at 2.6 Å", "on_the_relaxed_bare_face": "each element's outermost atom lies at a depth of 0.0 Å for Si and 1.3 Å for Mo", "note": "The lattice lengths are the unstrained crystal's, and the bare levels the strained film's.", "bare_work_function_eV": 4.64}, "fit": "2 cells of MoSi₂(001) on 1 of SrSe(100), with [1-10] along [011], in 19.5 Å² and 30 atoms; the film is strained by −2.3% and −2.3% in the plane and +1.2% along its normal", "values": {"electron_barrier_eV": 0.87, "hole_barrier_eV": 2.07, "work_of_separation_J_per_m2": 0.77, "shortest_distance_across_A": 2.91, "interface_dipole_eV": 1.81}, "standard_errors": {}, "definitions": {"electron_barrier_eV": "The substrate's conduction edge less the Fermi level.", "hole_barrier_eV": "The Fermi level less the substrate's valence edge.", "work_of_separation_J_per_m2": "The energy to part the interface into two relaxed slabs, with the film still strained.", "shortest_distance_across_A": "The shortest distance between an atom of the substrate and one of the film.", "interface_dipole_eV": "How far joining raises the film's levels against the substrate's, from where a common vacuum level puts them."}, "search": ["the learned potential PET-MAD, with D3's dispersion, relaxed 32 placings, and has a work of separation of 0.70 J/m² for this one", "SrSe ends, before relaxing and in one cell of its face, in SrSe, SrSe at 3.1 Å", "MoSi₂ ends, before relaxing and in one cell of its face, in Si, Mo at 1.3 Å, Si at 2.6 Å"], "other_endings": [], "bonding": "shortest distance across 2.91 Å (Si–Se, the film's atom first); contacts within 1.17 times their covalent radii and 0.7 Å of both atoms' shortest: Si–Sr 5.1 per nm² at 3.04 Å", "structure": {"cell_A": [[4.42, 0.0, 0.0], [0.0, 4.42, 0.0], [0.0, 0.0, 43.2]], "symbols": "Sr Se Sr Se Sr Se Sr Se Sr Se Sr Se Si Mo Si Si Mo Si Si Mo Si Si Mo Si Si Mo Si Si Mo Si", "substrate_atoms": 12, "positions_from_the_learned_potential_A": [[2.21, 2.21, 7.32], [0.0, 0.0, 7.24], [0.0, 0.0, 10.36], [2.21, 2.21, 10.38], [2.21, 2.21, 13.49], [0.0, 0.0, 13.49], [0.0, 0.0, 16.62], [2.21, 2.21, 16.62], [2.21, 2.21, 19.73], [4.41, 0.0, 19.72], [0.09, 4.42, 22.77], [2.23, 2.21, 22.99], [1.88, 2.24, 35.96], [1.88, 0.03, 34.67], [1.88, 2.24, 33.42], [1.88, 0.03, 32.1], [1.88, 2.24, 30.81], [1.88, 0.03, 29.51], [1.89, 2.24, 28.21], [1.88, 0.03, 26.93], [1.92, 2.24, 25.64], [4.09, 0.03, 35.96], [4.09, 2.24, 34.67], [4.09, 0.03, 33.42], [4.1, 2.24, 32.1], [4.1, 0.03, 30.81], [4.1, 2.24, 29.51], [4.09, 0.03, 28.19], [4.11, 2.24, 26.93], [4.05, 0.03, 25.68]], "relaxed_positions_A": [[2.21, 2.21, 7.32], [0.0, 0.0, 7.24], [0.0, 0.0, 10.36], [2.21, 2.21, 10.38], [2.21, 2.21, 13.49], [0.0, 0.0, 13.49], [0.0, 0.0, 16.62], [2.21, 2.21, 16.62], [2.2, 2.21, 19.74], [4.41, 0.0, 19.71], [0.03, 4.42, 22.77], [2.2, 2.21, 22.93], [1.9, 2.23, 36.2], [1.9, 0.02, 34.91], [1.9, 2.23, 33.66], [1.9, 0.02, 32.34], [1.9, 2.23, 31.05], [1.9, 0.02, 29.71], [1.91, 2.23, 28.41], [1.9, 0.02, 27.13], [1.93, 2.23, 25.83], [4.11, 0.02, 36.2], [4.11, 2.23, 34.91], [4.11, 0.02, 33.66], [4.11, 2.23, 32.34], [4.11, 0.02, 31.05], [4.12, 2.24, 29.71], [4.11, 0.03, 28.38], [4.13, 2.24, 27.13], [4.08, 0.03, 25.79]], "largest_force_eV_per_A": 0.039}, "run_times": ["structure search with the learned potential PET-MAD and D3 (30 atoms): 89 s on 16 vCPUs (AMD EPYC).", "r²SCAN+rVV10 potentials and edges of a bulk crystal in our DFT code (2 atoms): 7 s on 16 vCPUs (Intel Xeon).", "HSE06 band edges of a bulk crystal in our DFT code (2 atoms): 6 s on 16 vCPUs (AMD EPYC).", "r²SCAN+rVV10 relaxation of a slab in our DFT code, 3 runs (12 to 30 atoms): 25 to 187 s each on 16 vCPUs (Intel Xeon).", "r²SCAN+rVV10 single point of a slab in our DFT code, 3 runs (12 to 30 atoms): 14 to 65 s each on 16 vCPUs (Intel Xeon)."]}